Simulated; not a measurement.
{"series": "Thermal ALD on Al₃Ta(110) with AlI3 and then H2", "what_changes": "the metal's precursor", "about": "These values are gathered from the members' own records, and the series may have further members that aren't given here. A pair of members is compared in the methods that have both. The methods disagree on it if two put it in opposite orders, each by more than any stated margin, and it's otherwise too close to tell if one is within that margin. Signs are counted likewise. A percentage is null where the mean size is within the margin. Agreement between methods doesn't show that they're right.", "quantities": [{"quantity": "the lowest temperature at which the precursor by itself goes on depositing its metal, or a carbide, nitride, oxide or phosphide of it, in K", "methods_and_checks": ["Our own mean-field simulations of thermal ALD on one face of the film, every 25 °C from 50 to 650 °C, with rate constants from plane-wave DFT: rev-vdW-DF2's structures and vibrations, and each functional's single points. Doses are 10 Pa of the precursor for 2 s and 100 Pa of each co-reactant for 10 s. optB88-vdW is close kin to rev-vdW-DF2, and RPBE has no dispersion, which can give a molecule a false barrier to landing. The model has only the film's own surface and buries free carbon only where a quantity says so, so it can miss the decomposition that ends a real window. It assumes that by-products never return, so that an uphill cycle can run, that a dose of Si or B limits itself, and that just one layer of a compound film can react in a cycle, and mixes freely. It also assumes that H and a co-reactant's own species don't crowd the precursor's, though in DFT's layers they do. Many windows rest on that, so a note gives rev-vdW-DF2's value with shared crowding where it differs. Each cycle has its own list of steps, whose choice can change a carbon-bearing precursor's growth hundreds of times, and decide whether there is any. A full layer can jam, since a step's products need their whole size in it, which can give a false lack of growth. Growth can be very sensitive to those sizes: making one residue 7% smaller cut one cycle's a hundredfold, and giving fragments that differ only in H their own sizes, in place of one, moved some onsets by over 200 K, in several functionals alike. Growth counts as the film's where it's near its composition, the precursor doesn't go on depositing with its residues, and no one foreign solid stays favoured, with over one atom a nm² of its foreign elements on the face, through all the doses (in unlimited growth, the precursor's) of the last cycle, or of most of the last ones where they swing. One usually is after some dose, so a real film may be impure. Growth doesn't count as self-limited where a longer dose of the precursor, or of a co-reactant with Al or Zn, was found to raise the deposit steeply, to several layers. All four functionals put every checked deposition from a halide, a carbonyl or RuO4 too far uphill, by about half of its enthalpy's mean size, so a lack of growth, or etching, may be false even where they agree. This model missed our pass mark against published processes (70% of each outcome right, and temperatures within 50 K, better than guessing their median and 75% in order). So did an earlier version, whose cases guided its changes. It ran at its own doses, on flat faces, and is fitted to no case, but wasn't built blind to any. Growth counted, self-limited or not, at any temperature that the paper tried, unless one foreign solid stayed favoured. The figures are rev-vdW-DF2's. Its new cases are too few for a pass. Of 6 processes that grew the metal, it grew it in 3, but all of those are just old cases with one more dose. In 6 that grew an oxide or a nitride, it grew no metal, but nothing else either. For 7 precursors, its temperatures of decomposition were a mean 219 K from the published ones (42% of the absolute temperature; +162 K with its sign), or 120 K (23%; +40 K) if their carbon can become graphite, against 85 K for guessing their median. Many of the published ones are only upper bounds, and one is disputed. On the old cases, which are no test of the changes, it grew the metal in 19 of the 24 that did (RPBE in 4, and rev-vdW-DF2 in 2 if every adsorbate crowds every other), and wrongly in 3 of the 11 that didn't. It was off by 78 K (16%; +58 K) in 18 lowest reported temperatures of growth, against 47 K for guessing, and by 267 K (50%; +255 K) in 8 of decomposition, or 126 K (24%; +37 K) with graphite, against 86 K. Temperatures outside 50 to 650 °C count as those ends, and without graphite 9 of the 15 precursors didn't decompose below 650 °C. Most of the processes that grew the metal burn the ligands of Ru, Rh or Ir, and none confirms the model's growth from a chloride, or of a silicide or an aluminide. The model also missed our pass mark on published processes for Co, Cu, Ni, Pt, W and four nitrides, with no silicide or aluminide among them. They were listed beforehand, but the model was then changed after runs on closely related cycles, and a few weren't calculated. In rev-vdW-DF2 it grew the metal in 13 of 15 that did (7 if every adsorbate crowds every other, and 4 in RPBE), though two of those were only a Cu precursor's own decomposition. The count stayed at 13 until more of nitrogen's steps were added, which made it 14, but that came after these results had been seen, so the gain is no test. It grew the metal in just 2 of 12 more that had been set aside as poorer tests. It grew a conducting nitride in 2 of 10 that did, and only from 450 °C. Of 28 that gave an oxide, another nitride or nothing, it wrongly grew the conductor in 11 (4 with that crowding), and nothing in 14. With O₂ or O₃ as the only co-reactant, all 12 processes of Co, Cu, Ni and W really gave oxides, but it gave the metal in 7. It was off by a mean 122 K (23% of the absolute temperature; +89 K with its sign) in 11 lowest reported temperatures of growth, most of all on the nitrides, against 79 K for guessing their median. In 11 temperatures of decomposition, many only bounds and none on Cu or Ni, it was off by 264 K (51%; +264 K), or 135 K (26%; +84 K) with graphite, against 66 K. Those figures count as 650 °C the 2 that didn't grow below that, and the 7 that didn't decompose (1 with graphite)."], "members": [{"member": "Ta((CH3)3CN)(N(CH3)2)3", "note": "No temperature can be given in RPBE. Any metal from the precursor by itself grows at this compound face's rates, though it would soon cover the face, so such growth may be false. The precursor's carbon has no sink in the model's main runs, so any that stays shuts the face, and limits the growth by assumption. A lack of deposition by the precursor alone, or a window's upper end, is therefore no sign that it's stable. In the other limit, if its carbon can also become graphite with no barrier, which may be too easy, the precursor alone first goes on depositing at 350 °C in rev-vdW-DF2. Only bare C atoms and chains become graphite, so any other fragments can jam the face, and delay that by over 100 K. Near or below the simulated amounts of N*, DFT's layers rebuild the face or react, so their saturation is unsure, and a real face may go on reacting.", "rev-vdW-DF2": 623.0, "r²SCAN+rVV10": 923.0, "optB88-vdW": 648.0}, {"member": "Ta(CH3)3Cl2", "note": "No temperature can be given in RPBE. With shared crowding, 648 K. Any metal from the precursor by itself grows at this compound face's rates, though it would soon cover the face, so such growth may be false. The precursor's carbon has no sink in the model's main runs, so any that stays shuts the face, and limits the growth by assumption. A lack of deposition by the precursor alone, or a window's upper end, is therefore no sign that it's stable. In the other limit, if its carbon can also become graphite with no barrier, which may be too easy, the precursor alone first goes on depositing at 350 °C in rev-vdW-DF2. Only bare C atoms and chains become graphite, so any other fragments can jam the face, and delay that by over 100 K.", "rev-vdW-DF2": 623.0, "r²SCAN+rVV10": 873.0, "optB88-vdW": 623.0}, {"member": "Ta(CH3O)5", "note": "No temperature can be given in rev-vdW-DF2, r²SCAN+rVV10, optB88-vdW and RPBE. The precursor's carbon has no sink in the model's main runs, so any that stays shuts the face, and limits the growth by assumption. A lack of deposition by the precursor alone, or a window's upper end, is therefore no sign that it's stable. In the other limit, if its carbon can also become graphite with no barrier, which may be too easy, the precursor alone still stops up to 650 °C in rev-vdW-DF2. Other residues, or fragments that don't reach bare C, can still shut the face, so that is no sign of stability either. Near or below the simulated amounts of O*, DFT's layers rebuild the face or react, so their saturation is unsure, and a real face may go on reacting."}, {"member": "Ta(N(CH3)2)5", "note": "No temperature can be given in rev-vdW-DF2, r²SCAN+rVV10 and RPBE. Any metal from the precursor by itself grows at this compound face's rates, though it would soon cover the face, so such growth may be false. The precursor's carbon has no sink in the model's main runs, so any that stays shuts the face, and limits the growth by assumption. A lack of deposition by the precursor alone, or a window's upper end, is therefore no sign that it's stable. In the other limit, if its carbon can also become graphite with no barrier, which may be too easy, the precursor alone still stops up to 650 °C in rev-vdW-DF2. Other residues, or fragments that don't reach bare C, can still shut the face, so that is no sign of stability either.", "optB88-vdW": 748.0}, {"member": "TaBr5", "note": "None up to 923 K in rev-vdW-DF2, r²SCAN+rVV10, optB88-vdW and RPBE. TaBr4 leaves as fast as its vapour pressure in the model allows at 125 °C in rev-vdW-DF2; 125 °C in r²SCAN+rVV10; 175 °C in optB88-vdW. That rate is an upper bound, and the pressure can be several powers of ten off, so any etching, onset or end of growth there is unsure. Near or below the simulated amounts of Br*, DFT's layers rebuild the face or react, so their saturation is unsure, and a real face may go on reacting."}, {"member": "TaCl5", "note": "None up to 923 K in rev-vdW-DF2, r²SCAN+rVV10, optB88-vdW and RPBE. TaCl4 leaves as fast as its vapour pressure in the model allows at 150 °C in optB88-vdW. That rate is an upper bound, and the pressure can be several powers of ten off, so any etching, onset or end of growth there is unsure. Near or below the simulated amounts of Cl*, DFT's layers rebuild the face or react, so their saturation is unsure, and a real face may go on reacting."}, {"member": "TaCp(CO)4", "note": "No temperature can be given in rev-vdW-DF2, r²SCAN+rVV10, optB88-vdW and RPBE. The precursor's carbon has no sink in the model's main runs, so any that stays shuts the face, and limits the growth by assumption. A lack of deposition by the precursor alone, or a window's upper end, is therefore no sign that it's stable. In the other limit, if its carbon can also become graphite with no barrier, which may be too easy, the precursor alone first goes on depositing at 550 °C in rev-vdW-DF2. Only bare C atoms and chains become graphite, so any other fragments can jam the face, and delay that by over 100 K."}, {"member": "TaF5", "note": "None up to 923 K in rev-vdW-DF2, r²SCAN+rVV10, optB88-vdW and RPBE. AlF or AlF3 leaves as fast as its vapour pressure in the model allows at 375 °C in rev-vdW-DF2; 425 to 450 and 500 °C in r²SCAN+rVV10; 425 °C in optB88-vdW. That rate is an upper bound, and the pressure can be several powers of ten off, so any etching, onset or end of growth there is unsure."}, {"member": "TaI5", "note": "None up to 923 K in rev-vdW-DF2, r²SCAN+rVV10 and optB88-vdW. Any metal from the precursor by itself grows at this compound face's rates, though it would soon cover the face, so such growth may be false. TaI4 leaves as fast as its vapour pressure in the model allows at 150 °C in rev-vdW-DF2; 125 to 150 °C in r²SCAN+rVV10; 200 to 250 °C in optB88-vdW. That rate is an upper bound, and the pressure can be several powers of ten off, so any etching, onset or end of growth there is unsure. In rev-vdW-DF2 TaI5's dose is over 10,000 times its vapour pressure at 50 °C, so it would probably just condense there. The model doesn't let it, so any growth there may be false.", "RPBE": 748.0}], "agreement": {"margin": 25.0, "all methods but RPBE": {"on_each_member's_sign": {"agree": 2, "disagree": 0}, "on_each_pair's_order": {"agree": 0, "disagree": 0, "too_close_to_tell": 1}}, "all methods": {"on_each_member's_sign": {"agree": 2, "disagree": 0}, "on_each_pair's_order": {"agree": 0, "disagree": 0, "too_close_to_tell": 1}}, "rev-vdW-DF2 against optB88-vdW": {"on_each_member's_sign": {"agree": 2, "disagree": 0}, "on_each_pair's_order": {"agree": 0, "disagree": 0, "too_close_to_tell": 1}, "mean_difference": -12.5, "mean_absolute_difference_as_percent_of_the_mean_size": 2.0, "mean_absolute_difference_in_changes_between_members_as_percent_of_their_mean_size": null}, "r²SCAN+rVV10 against optB88-vdW": {"on_each_member's_sign": {"agree": 2, "disagree": 0}, "on_each_pair's_order": {"agree": 0, "disagree": 0, "too_close_to_tell": 1}, "mean_difference": 262.0, "mean_absolute_difference_as_percent_of_the_mean_size": 41.3, "mean_absolute_difference_in_changes_between_members_as_percent_of_their_mean_size": null}}}, {"quantity": "the lowest temperature at which one dose of the precursor by itself leaves a C atom a nm² in broken ligands, in K", "methods_and_checks": ["Our own mean-field simulations of thermal ALD on one face of the film, every 25 °C from 50 to 650 °C, with rate constants from plane-wave DFT: rev-vdW-DF2's structures and vibrations, and each functional's single points. Doses are 10 Pa of the precursor for 2 s and 100 Pa of each co-reactant for 10 s. optB88-vdW is close kin to rev-vdW-DF2, and RPBE has no dispersion, which can give a molecule a false barrier to landing. The model has only the film's own surface and buries free carbon only where a quantity says so, so it can miss the decomposition that ends a real window. It assumes that by-products never return, so that an uphill cycle can run, that a dose of Si or B limits itself, and that just one layer of a compound film can react in a cycle, and mixes freely. It also assumes that H and a co-reactant's own species don't crowd the precursor's, though in DFT's layers they do. Many windows rest on that, so a note gives rev-vdW-DF2's value with shared crowding where it differs. Each cycle has its own list of steps, whose choice can change a carbon-bearing precursor's growth hundreds of times, and decide whether there is any. A full layer can jam, since a step's products need their whole size in it, which can give a false lack of growth. Growth can be very sensitive to those sizes: making one residue 7% smaller cut one cycle's a hundredfold, and giving fragments that differ only in H their own sizes, in place of one, moved some onsets by over 200 K, in several functionals alike. Growth counts as the film's where it's near its composition, the precursor doesn't go on depositing with its residues, and no one foreign solid stays favoured, with over one atom a nm² of its foreign elements on the face, through all the doses (in unlimited growth, the precursor's) of the last cycle, or of most of the last ones where they swing. One usually is after some dose, so a real film may be impure. Growth doesn't count as self-limited where a longer dose of the precursor, or of a co-reactant with Al or Zn, was found to raise the deposit steeply, to several layers. All four functionals put every checked deposition from a halide, a carbonyl or RuO4 too far uphill, by about half of its enthalpy's mean size, so a lack of growth, or etching, may be false even where they agree. This model missed our pass mark against published processes (70% of each outcome right, and temperatures within 50 K, better than guessing their median and 75% in order). So did an earlier version, whose cases guided its changes. It ran at its own doses, on flat faces, and is fitted to no case, but wasn't built blind to any. Growth counted, self-limited or not, at any temperature that the paper tried, unless one foreign solid stayed favoured. The figures are rev-vdW-DF2's. Its new cases are too few for a pass. Of 6 processes that grew the metal, it grew it in 3, but all of those are just old cases with one more dose. In 6 that grew an oxide or a nitride, it grew no metal, but nothing else either. For 7 precursors, its temperatures of decomposition were a mean 219 K from the published ones (42% of the absolute temperature; +162 K with its sign), or 120 K (23%; +40 K) if their carbon can become graphite, against 85 K for guessing their median. Many of the published ones are only upper bounds, and one is disputed. On the old cases, which are no test of the changes, it grew the metal in 19 of the 24 that did (RPBE in 4, and rev-vdW-DF2 in 2 if every adsorbate crowds every other), and wrongly in 3 of the 11 that didn't. It was off by 78 K (16%; +58 K) in 18 lowest reported temperatures of growth, against 47 K for guessing, and by 267 K (50%; +255 K) in 8 of decomposition, or 126 K (24%; +37 K) with graphite, against 86 K. Temperatures outside 50 to 650 °C count as those ends, and without graphite 9 of the 15 precursors didn't decompose below 650 °C. Most of the processes that grew the metal burn the ligands of Ru, Rh or Ir, and none confirms the model's growth from a chloride, or of a silicide or an aluminide. The model also missed our pass mark on published processes for Co, Cu, Ni, Pt, W and four nitrides, with no silicide or aluminide among them. They were listed beforehand, but the model was then changed after runs on closely related cycles, and a few weren't calculated. In rev-vdW-DF2 it grew the metal in 13 of 15 that did (7 if every adsorbate crowds every other, and 4 in RPBE), though two of those were only a Cu precursor's own decomposition. The count stayed at 13 until more of nitrogen's steps were added, which made it 14, but that came after these results had been seen, so the gain is no test. It grew the metal in just 2 of 12 more that had been set aside as poorer tests. It grew a conducting nitride in 2 of 10 that did, and only from 450 °C. Of 28 that gave an oxide, another nitride or nothing, it wrongly grew the conductor in 11 (4 with that crowding), and nothing in 14. With O₂ or O₃ as the only co-reactant, all 12 processes of Co, Cu, Ni and W really gave oxides, but it gave the metal in 7. It was off by a mean 122 K (23% of the absolute temperature; +89 K with its sign) in 11 lowest reported temperatures of growth, most of all on the nitrides, against 79 K for guessing their median. In 11 temperatures of decomposition, many only bounds and none on Cu or Ni, it was off by 264 K (51%; +264 K), or 135 K (26%; +84 K) with graphite, against 66 K. Those figures count as 650 °C the 2 that didn't grow below that, and the 7 that didn't decompose (1 with graphite)."], "members": [{"member": "Ta((CH3)3CN)(N(CH3)2)3", "note": "None up to 923 K in RPBE. Any metal from the precursor by itself grows at this compound face's rates, though it would soon cover the face, so such growth may be false. The precursor's carbon has no sink in the model's main runs, so any that stays shuts the face, and limits the growth by assumption. A lack of deposition by the precursor alone, or a window's upper end, is therefore no sign that it's stable. In the other limit, if its carbon can also become graphite with no barrier, which may be too easy, the precursor alone first goes on depositing at 350 °C in rev-vdW-DF2. Only bare C atoms and chains become graphite, so any other fragments can jam the face, and delay that by over 100 K. Near or below the simulated amounts of N*, DFT's layers rebuild the face or react, so their saturation is unsure, and a real face may go on reacting.", "rev-vdW-DF2": 748.0, "optB88-vdW": 798.0}, {"member": "Ta(CH3)3Cl2", "note": "None up to 923 K in rev-vdW-DF2, r²SCAN+rVV10 and RPBE. Any metal from the precursor by itself grows at this compound face's rates, though it would soon cover the face, so such growth may be false. The precursor's carbon has no sink in the model's main runs, so any that stays shuts the face, and limits the growth by assumption. A lack of deposition by the precursor alone, or a window's upper end, is therefore no sign that it's stable. In the other limit, if its carbon can also become graphite with no barrier, which may be too easy, the precursor alone first goes on depositing at 350 °C in rev-vdW-DF2. Only bare C atoms and chains become graphite, so any other fragments can jam the face, and delay that by over 100 K."}, {"member": "Ta(CH3O)5", "note": "None up to 923 K in rev-vdW-DF2, r²SCAN+rVV10 and RPBE. The precursor's carbon has no sink in the model's main runs, so any that stays shuts the face, and limits the growth by assumption. A lack of deposition by the precursor alone, or a window's upper end, is therefore no sign that it's stable. In the other limit, if its carbon can also become graphite with no barrier, which may be too easy, the precursor alone still stops up to 650 °C in rev-vdW-DF2. Other residues, or fragments that don't reach bare C, can still shut the face, so that is no sign of stability either. Near or below the simulated amounts of O*, DFT's layers rebuild the face or react, so their saturation is unsure, and a real face may go on reacting.", "optB88-vdW": 548.0}, {"member": "Ta(N(CH3)2)5", "note": "None up to 923 K in rev-vdW-DF2 and RPBE. Any metal from the precursor by itself grows at this compound face's rates, though it would soon cover the face, so such growth may be false. The precursor's carbon has no sink in the model's main runs, so any that stays shuts the face, and limits the growth by assumption. A lack of deposition by the precursor alone, or a window's upper end, is therefore no sign that it's stable. In the other limit, if its carbon can also become graphite with no barrier, which may be too easy, the precursor alone still stops up to 650 °C in rev-vdW-DF2. Other residues, or fragments that don't reach bare C, can still shut the face, so that is no sign of stability either.", "optB88-vdW": 473.0}, {"member": "TaCp(CO)4", "note": "None up to 923 K in RPBE. The precursor's carbon has no sink in the model's main runs, so any that stays shuts the face, and limits the growth by assumption. A lack of deposition by the precursor alone, or a window's upper end, is therefore no sign that it's stable. In the other limit, if its carbon can also become graphite with no barrier, which may be too easy, the precursor alone first goes on depositing at 550 °C in rev-vdW-DF2. Only bare C atoms and chains become graphite, so any other fragments can jam the face, and delay that by over 100 K.", "rev-vdW-DF2": 623.0, "optB88-vdW": 623.0}]}, {"quantity": "the lowest temperature at which the precursor by itself goes on depositing if its carbon can also become graphite with no barrier, in K", "methods_and_checks": ["Our own mean-field simulations of thermal ALD on one face of the film, every 25 °C from 50 to 650 °C, with rate constants from plane-wave DFT: rev-vdW-DF2's structures and vibrations, and each functional's single points. Doses are 10 Pa of the precursor for 2 s and 100 Pa of each co-reactant for 10 s. optB88-vdW is close kin to rev-vdW-DF2, and RPBE has no dispersion, which can give a molecule a false barrier to landing. The model has only the film's own surface and buries free carbon only where a quantity says so, so it can miss the decomposition that ends a real window. It assumes that by-products never return, so that an uphill cycle can run, that a dose of Si or B limits itself, and that just one layer of a compound film can react in a cycle, and mixes freely. It also assumes that H and a co-reactant's own species don't crowd the precursor's, though in DFT's layers they do. Many windows rest on that, so a note gives rev-vdW-DF2's value with shared crowding where it differs. Each cycle has its own list of steps, whose choice can change a carbon-bearing precursor's growth hundreds of times, and decide whether there is any. A full layer can jam, since a step's products need their whole size in it, which can give a false lack of growth. Growth can be very sensitive to those sizes: making one residue 7% smaller cut one cycle's a hundredfold, and giving fragments that differ only in H their own sizes, in place of one, moved some onsets by over 200 K, in several functionals alike. Growth counts as the film's where it's near its composition, the precursor doesn't go on depositing with its residues, and no one foreign solid stays favoured, with over one atom a nm² of its foreign elements on the face, through all the doses (in unlimited growth, the precursor's) of the last cycle, or of most of the last ones where they swing. One usually is after some dose, so a real film may be impure. Growth doesn't count as self-limited where a longer dose of the precursor, or of a co-reactant with Al or Zn, was found to raise the deposit steeply, to several layers. All four functionals put every checked deposition from a halide, a carbonyl or RuO4 too far uphill, by about half of its enthalpy's mean size, so a lack of growth, or etching, may be false even where they agree. This model missed our pass mark against published processes (70% of each outcome right, and temperatures within 50 K, better than guessing their median and 75% in order). So did an earlier version, whose cases guided its changes. It ran at its own doses, on flat faces, and is fitted to no case, but wasn't built blind to any. Growth counted, self-limited or not, at any temperature that the paper tried, unless one foreign solid stayed favoured. The figures are rev-vdW-DF2's. Its new cases are too few for a pass. Of 6 processes that grew the metal, it grew it in 3, but all of those are just old cases with one more dose. In 6 that grew an oxide or a nitride, it grew no metal, but nothing else either. For 7 precursors, its temperatures of decomposition were a mean 219 K from the published ones (42% of the absolute temperature; +162 K with its sign), or 120 K (23%; +40 K) if their carbon can become graphite, against 85 K for guessing their median. Many of the published ones are only upper bounds, and one is disputed. On the old cases, which are no test of the changes, it grew the metal in 19 of the 24 that did (RPBE in 4, and rev-vdW-DF2 in 2 if every adsorbate crowds every other), and wrongly in 3 of the 11 that didn't. It was off by 78 K (16%; +58 K) in 18 lowest reported temperatures of growth, against 47 K for guessing, and by 267 K (50%; +255 K) in 8 of decomposition, or 126 K (24%; +37 K) with graphite, against 86 K. Temperatures outside 50 to 650 °C count as those ends, and without graphite 9 of the 15 precursors didn't decompose below 650 °C. Most of the processes that grew the metal burn the ligands of Ru, Rh or Ir, and none confirms the model's growth from a chloride, or of a silicide or an aluminide. The model also missed our pass mark on published processes for Co, Cu, Ni, Pt, W and four nitrides, with no silicide or aluminide among them. They were listed beforehand, but the model was then changed after runs on closely related cycles, and a few weren't calculated. In rev-vdW-DF2 it grew the metal in 13 of 15 that did (7 if every adsorbate crowds every other, and 4 in RPBE), though two of those were only a Cu precursor's own decomposition. The count stayed at 13 until more of nitrogen's steps were added, which made it 14, but that came after these results had been seen, so the gain is no test. It grew the metal in just 2 of 12 more that had been set aside as poorer tests. It grew a conducting nitride in 2 of 10 that did, and only from 450 °C. Of 28 that gave an oxide, another nitride or nothing, it wrongly grew the conductor in 11 (4 with that crowding), and nothing in 14. With O₂ or O₃ as the only co-reactant, all 12 processes of Co, Cu, Ni and W really gave oxides, but it gave the metal in 7. It was off by a mean 122 K (23% of the absolute temperature; +89 K with its sign) in 11 lowest reported temperatures of growth, most of all on the nitrides, against 79 K for guessing their median. In 11 temperatures of decomposition, many only bounds and none on Cu or Ni, it was off by 264 K (51%; +264 K), or 135 K (26%; +84 K) with graphite, against 66 K. Those figures count as 650 °C the 2 that didn't grow below that, and the 7 that didn't decompose (1 with graphite)."], "members": [{"member": "Ta((CH3)3CN)(N(CH3)2)3", "note": "No temperature can be given in RPBE. Any metal from the precursor by itself grows at this compound face's rates, though it would soon cover the face, so such growth may be false. The precursor's carbon has no sink in the model's main runs, so any that stays shuts the face, and limits the growth by assumption. A lack of deposition by the precursor alone, or a window's upper end, is therefore no sign that it's stable. In the other limit, if its carbon can also become graphite with no barrier, which may be too easy, the precursor alone first goes on depositing at 350 °C in rev-vdW-DF2. Only bare C atoms and chains become graphite, so any other fragments can jam the face, and delay that by over 100 K. Near or below the simulated amounts of N*, DFT's layers rebuild the face or react, so their saturation is unsure, and a real face may go on reacting.", "rev-vdW-DF2": 623.0, "r²SCAN+rVV10": 648.0, "optB88-vdW": 648.0}, {"member": "Ta(CH3)3Cl2", "note": "No temperature can be given in RPBE. Any metal from the precursor by itself grows at this compound face's rates, though it would soon cover the face, so such growth may be false. The precursor's carbon has no sink in the model's main runs, so any that stays shuts the face, and limits the growth by assumption. A lack of deposition by the precursor alone, or a window's upper end, is therefore no sign that it's stable. In the other limit, if its carbon can also become graphite with no barrier, which may be too easy, the precursor alone first goes on depositing at 350 °C in rev-vdW-DF2. Only bare C atoms and chains become graphite, so any other fragments can jam the face, and delay that by over 100 K.", "rev-vdW-DF2": 623.0, "r²SCAN+rVV10": 873.0, "optB88-vdW": 623.0}, {"member": "Ta(CH3O)5", "note": "No temperature can be given in rev-vdW-DF2, r²SCAN+rVV10, optB88-vdW and RPBE. The precursor's carbon has no sink in the model's main runs, so any that stays shuts the face, and limits the growth by assumption. A lack of deposition by the precursor alone, or a window's upper end, is therefore no sign that it's stable. In the other limit, if its carbon can also become graphite with no barrier, which may be too easy, the precursor alone still stops up to 650 °C in rev-vdW-DF2. Other residues, or fragments that don't reach bare C, can still shut the face, so that is no sign of stability either. Near or below the simulated amounts of O*, DFT's layers rebuild the face or react, so their saturation is unsure, and a real face may go on reacting."}, {"member": "Ta(N(CH3)2)5", "note": "No temperature can be given in rev-vdW-DF2, r²SCAN+rVV10 and RPBE. Any metal from the precursor by itself grows at this compound face's rates, though it would soon cover the face, so such growth may be false. The precursor's carbon has no sink in the model's main runs, so any that stays shuts the face, and limits the growth by assumption. A lack of deposition by the precursor alone, or a window's upper end, is therefore no sign that it's stable. In the other limit, if its carbon can also become graphite with no barrier, which may be too easy, the precursor alone still stops up to 650 °C in rev-vdW-DF2. Other residues, or fragments that don't reach bare C, can still shut the face, so that is no sign of stability either.", "optB88-vdW": 748.0}, {"member": "TaCp(CO)4", "note": "No temperature can be given in r²SCAN+rVV10 and RPBE. With shared crowding, 848 K. The precursor's carbon has no sink in the model's main runs, so any that stays shuts the face, and limits the growth by assumption. A lack of deposition by the precursor alone, or a window's upper end, is therefore no sign that it's stable. In the other limit, if its carbon can also become graphite with no barrier, which may be too easy, the precursor alone first goes on depositing at 550 °C in rev-vdW-DF2. Only bare C atoms and chains become graphite, so any other fragments can jam the face, and delay that by over 100 K.", "rev-vdW-DF2": 823.0, "optB88-vdW": 798.0}], "agreement": {"margin": 25.0, "all methods": {"on_each_member's_sign": {"agree": 3, "disagree": 0}, "on_each_pair's_order": {"agree": 2, "disagree": 0, "too_close_to_tell": 1}}, "rev-vdW-DF2 against optB88-vdW": {"on_each_member's_sign": {"agree": 3, "disagree": 0}, "on_each_pair's_order": {"agree": 2, "disagree": 0, "too_close_to_tell": 1}, "mean_difference": 0.0, "mean_absolute_difference_as_percent_of_the_mean_size": 2.4, "mean_absolute_difference_in_changes_between_members_as_percent_of_their_mean_size": 28.6}, "r²SCAN+rVV10 against optB88-vdW": {"on_each_member's_sign": {"agree": 2, "disagree": 0}, "on_each_pair's_order": {"agree": 0, "disagree": 0, "too_close_to_tell": 1}, "mean_difference": 125.0, "mean_absolute_difference_as_percent_of_the_mean_size": 19.7, "mean_absolute_difference_in_changes_between_members_as_percent_of_their_mean_size": null}}}, {"quantity": "the width of the film's window of self-limited growth up to 400 °C, in K (25 for each temperature in it)", "methods_and_checks": ["Our own mean-field simulations of thermal ALD on one face of the film, every 25 °C from 50 to 650 °C, with rate constants from plane-wave DFT: rev-vdW-DF2's structures and vibrations, and each functional's single points. Doses are 10 Pa of the precursor for 2 s and 100 Pa of each co-reactant for 10 s. optB88-vdW is close kin to rev-vdW-DF2, and RPBE has no dispersion, which can give a molecule a false barrier to landing. The model has only the film's own surface and buries free carbon only where a quantity says so, so it can miss the decomposition that ends a real window. It assumes that by-products never return, so that an uphill cycle can run, that a dose of Si or B limits itself, and that just one layer of a compound film can react in a cycle, and mixes freely. It also assumes that H and a co-reactant's own species don't crowd the precursor's, though in DFT's layers they do. Many windows rest on that, so a note gives rev-vdW-DF2's value with shared crowding where it differs. Each cycle has its own list of steps, whose choice can change a carbon-bearing precursor's growth hundreds of times, and decide whether there is any. A full layer can jam, since a step's products need their whole size in it, which can give a false lack of growth. Growth can be very sensitive to those sizes: making one residue 7% smaller cut one cycle's a hundredfold, and giving fragments that differ only in H their own sizes, in place of one, moved some onsets by over 200 K, in several functionals alike. Growth counts as the film's where it's near its composition, the precursor doesn't go on depositing with its residues, and no one foreign solid stays favoured, with over one atom a nm² of its foreign elements on the face, through all the doses (in unlimited growth, the precursor's) of the last cycle, or of most of the last ones where they swing. One usually is after some dose, so a real film may be impure. Growth doesn't count as self-limited where a longer dose of the precursor, or of a co-reactant with Al or Zn, was found to raise the deposit steeply, to several layers. All four functionals put every checked deposition from a halide, a carbonyl or RuO4 too far uphill, by about half of its enthalpy's mean size, so a lack of growth, or etching, may be false even where they agree. This model missed our pass mark against published processes (70% of each outcome right, and temperatures within 50 K, better than guessing their median and 75% in order). So did an earlier version, whose cases guided its changes. It ran at its own doses, on flat faces, and is fitted to no case, but wasn't built blind to any. Growth counted, self-limited or not, at any temperature that the paper tried, unless one foreign solid stayed favoured. The figures are rev-vdW-DF2's. Its new cases are too few for a pass. Of 6 processes that grew the metal, it grew it in 3, but all of those are just old cases with one more dose. In 6 that grew an oxide or a nitride, it grew no metal, but nothing else either. For 7 precursors, its temperatures of decomposition were a mean 219 K from the published ones (42% of the absolute temperature; +162 K with its sign), or 120 K (23%; +40 K) if their carbon can become graphite, against 85 K for guessing their median. Many of the published ones are only upper bounds, and one is disputed. On the old cases, which are no test of the changes, it grew the metal in 19 of the 24 that did (RPBE in 4, and rev-vdW-DF2 in 2 if every adsorbate crowds every other), and wrongly in 3 of the 11 that didn't. It was off by 78 K (16%; +58 K) in 18 lowest reported temperatures of growth, against 47 K for guessing, and by 267 K (50%; +255 K) in 8 of decomposition, or 126 K (24%; +37 K) with graphite, against 86 K. Temperatures outside 50 to 650 °C count as those ends, and without graphite 9 of the 15 precursors didn't decompose below 650 °C. Most of the processes that grew the metal burn the ligands of Ru, Rh or Ir, and none confirms the model's growth from a chloride, or of a silicide or an aluminide. The model also missed our pass mark on published processes for Co, Cu, Ni, Pt, W and four nitrides, with no silicide or aluminide among them. They were listed beforehand, but the model was then changed after runs on closely related cycles, and a few weren't calculated. In rev-vdW-DF2 it grew the metal in 13 of 15 that did (7 if every adsorbate crowds every other, and 4 in RPBE), though two of those were only a Cu precursor's own decomposition. The count stayed at 13 until more of nitrogen's steps were added, which made it 14, but that came after these results had been seen, so the gain is no test. It grew the metal in just 2 of 12 more that had been set aside as poorer tests. It grew a conducting nitride in 2 of 10 that did, and only from 450 °C. Of 28 that gave an oxide, another nitride or nothing, it wrongly grew the conductor in 11 (4 with that crowding), and nothing in 14. With O₂ or O₃ as the only co-reactant, all 12 processes of Co, Cu, Ni and W really gave oxides, but it gave the metal in 7. It was off by a mean 122 K (23% of the absolute temperature; +89 K with its sign) in 11 lowest reported temperatures of growth, most of all on the nitrides, against 79 K for guessing their median. In 11 temperatures of decomposition, many only bounds and none on Cu or Ni, it was off by 264 K (51%; +264 K), or 135 K (26%; +84 K) with graphite, against 66 K. Those figures count as 650 °C the 2 that didn't grow below that, and the 7 that didn't decompose (1 with graphite)."], "members": [{"member": "Ta((CH3)3CN)(N(CH3)2)3", "note": "Any metal from the precursor by itself grows at this compound face's rates, though it would soon cover the face, so such growth may be false. The precursor's carbon has no sink in the model's main runs, so any that stays shuts the face, and limits the growth by assumption. A lack of deposition by the precursor alone, or a window's upper end, is therefore no sign that it's stable. In the other limit, if its carbon can also become graphite with no barrier, which may be too easy, the precursor alone first goes on depositing at 350 °C in rev-vdW-DF2. Only bare C atoms and chains become graphite, so any other fragments can jam the face, and delay that by over 100 K. No calculated solid limits how fast AlHI2 can leave, so that volatility is assumed. Growth counts as self-limited at 400 to 525 °C in rev-vdW-DF2; 425 to 550 °C in optB88-vdW, though it's unlimited at a lower temperature. Only thresholds tell the two apart, so it may still rise in step with the dose. Near or below the simulated amounts of N*, DFT's layers rebuild the face or react, so their saturation is unsure, and a real face may go on reacting.", "rev-vdW-DF2": 0.0, "r²SCAN+rVV10": 0.0, "optB88-vdW": 0.0, "RPBE": 0.0}, {"member": "Ta(CH3)3Cl2", "note": "Any metal from the precursor by itself grows at this compound face's rates, though it would soon cover the face, so such growth may be false. The precursor's carbon has no sink in the model's main runs, so any that stays shuts the face, and limits the growth by assumption. A lack of deposition by the precursor alone, or a window's upper end, is therefore no sign that it's stable. In the other limit, if its carbon can also become graphite with no barrier, which may be too easy, the precursor alone first goes on depositing at 350 °C in rev-vdW-DF2. Only bare C atoms and chains become graphite, so any other fragments can jam the face, and delay that by over 100 K.", "rev-vdW-DF2": 0.0, "r²SCAN+rVV10": 0.0, "optB88-vdW": 0.0, "RPBE": 0.0}, {"member": "Ta(CH3O)5", "note": "The precursor's carbon has no sink in the model's main runs, so any that stays shuts the face, and limits the growth by assumption. A lack of deposition by the precursor alone, or a window's upper end, is therefore no sign that it's stable. In the other limit, if its carbon can also become graphite with no barrier, which may be too easy, the precursor alone still stops up to 650 °C in rev-vdW-DF2. Other residues, or fragments that don't reach bare C, can still shut the face, so that is no sign of stability either. Near or below the simulated amounts of O*, DFT's layers rebuild the face or react, so their saturation is unsure, and a real face may go on reacting.", "rev-vdW-DF2": 0.0, "r²SCAN+rVV10": 0.0, "optB88-vdW": 0.0, "RPBE": 0.0}, {"member": "Ta(N(CH3)2)5", "note": "Any metal from the precursor by itself grows at this compound face's rates, though it would soon cover the face, so such growth may be false. The precursor's carbon has no sink in the model's main runs, so any that stays shuts the face, and limits the growth by assumption. A lack of deposition by the precursor alone, or a window's upper end, is therefore no sign that it's stable. In the other limit, if its carbon can also become graphite with no barrier, which may be too easy, the precursor alone still stops up to 650 °C in rev-vdW-DF2. Other residues, or fragments that don't reach bare C, can still shut the face, so that is no sign of stability either.", "rev-vdW-DF2": 0.0, "r²SCAN+rVV10": 0.0, "optB88-vdW": 0.0, "RPBE": 0.0}, {"member": "TaBr5", "note": "TaBr4 leaves as fast as its vapour pressure in the model allows at 125 to 150 °C in rev-vdW-DF2; 125 °C in r²SCAN+rVV10; 175 to 200 °C in optB88-vdW. That rate is an upper bound, and the pressure can be several powers of ten off, so any etching, onset or end of growth there is unsure. Near or below the simulated amounts of Br*, DFT's layers rebuild the face or react, so their saturation is unsure, and a real face may go on reacting.", "rev-vdW-DF2": 0.0, "r²SCAN+rVV10": 0.0, "optB88-vdW": 0.0, "RPBE": 0.0}, {"member": "TaCl5", "note": "TaCl4 leaves as fast as its vapour pressure in the model allows at 125 °C in rev-vdW-DF2; 125 °C in r²SCAN+rVV10; 150 to 175 °C in optB88-vdW. That rate is an upper bound, and the pressure can be several powers of ten off, so any etching, onset or end of growth there is unsure. Near or below the simulated amounts of Cl*, DFT's layers rebuild the face or react, so their saturation is unsure, and a real face may go on reacting.", "rev-vdW-DF2": 0.0, "r²SCAN+rVV10": 0.0, "optB88-vdW": 0.0, "RPBE": 0.0}, {"member": "TaCp(CO)4", "note": "The precursor's carbon has no sink in the model's main runs, so any that stays shuts the face, and limits the growth by assumption. A lack of deposition by the precursor alone, or a window's upper end, is therefore no sign that it's stable. In the other limit, if its carbon can also become graphite with no barrier, which may be too easy, the precursor alone first goes on depositing at 550 °C in rev-vdW-DF2. Only bare C atoms and chains become graphite, so any other fragments can jam the face, and delay that by over 100 K.", "rev-vdW-DF2": 0.0, "r²SCAN+rVV10": 0.0, "optB88-vdW": 0.0, "RPBE": 0.0}, {"member": "TaF5", "note": "AlF or AlF3 or AlFI2 leaves as fast as its vapour pressure in the model allows at 125 and 375 to 400 °C in rev-vdW-DF2; 175, 425 to 450 and 500 to 625 °C in r²SCAN+rVV10; 175 to 200 and 425 °C in optB88-vdW. That rate is an upper bound, and the pressure can be several powers of ten off, so any etching, onset or end of growth there is unsure.", "rev-vdW-DF2": 0.0, "r²SCAN+rVV10": 0.0, "optB88-vdW": 0.0, "RPBE": 0.0}, {"member": "TaI5", "note": "Any metal from the precursor by itself grows at this compound face's rates, though it would soon cover the face, so such growth may be false. TaI4 leaves as fast as its vapour pressure in the model allows at 150 to 175 °C in rev-vdW-DF2; 125 to 150 °C in r²SCAN+rVV10; 175 to 250 °C in optB88-vdW. That rate is an upper bound, and the pressure can be several powers of ten off, so any etching, onset or end of growth there is unsure. In rev-vdW-DF2 TaI5's dose is over 10,000 times its vapour pressure at 50 °C, so it would probably just condense there. The model doesn't let it, so any growth there may be false.", "rev-vdW-DF2": 0.0, "r²SCAN+rVV10": 0.0, "optB88-vdW": 0.0, "RPBE": 0.0}], "agreement": {"margin": 25.0, "all methods but RPBE": {"on_each_member's_sign": {"agree": 0, "disagree": 0, "too_close_to_tell": 9}, "on_each_pair's_order": {"agree": 0, "disagree": 0, "too_close_to_tell": 36}}, "all methods": {"on_each_member's_sign": {"agree": 0, "disagree": 0, "too_close_to_tell": 9}, "on_each_pair's_order": {"agree": 0, "disagree": 0, "too_close_to_tell": 36}}, "r²SCAN+rVV10 against rev-vdW-DF2": {"on_each_member's_sign": {"agree": 0, "disagree": 0, "too_close_to_tell": 9}, "on_each_pair's_order": {"agree": 0, "disagree": 0, "too_close_to_tell": 36}, "mean_difference": 0.0, "mean_absolute_difference_as_percent_of_the_mean_size": null, "mean_absolute_difference_in_changes_between_members_as_percent_of_their_mean_size": null}, "optB88-vdW against rev-vdW-DF2": {"on_each_member's_sign": {"agree": 0, "disagree": 0, "too_close_to_tell": 9}, "on_each_pair's_order": {"agree": 0, "disagree": 0, "too_close_to_tell": 36}, "mean_difference": 0.0, "mean_absolute_difference_as_percent_of_the_mean_size": null, "mean_absolute_difference_in_changes_between_members_as_percent_of_their_mean_size": null}, "RPBE against rev-vdW-DF2": {"on_each_member's_sign": {"agree": 0, "disagree": 0, "too_close_to_tell": 9}, "on_each_pair's_order": {"agree": 0, "disagree": 0, "too_close_to_tell": 36}, "mean_difference": 0.0, "mean_absolute_difference_as_percent_of_the_mean_size": null, "mean_absolute_difference_in_changes_between_members_as_percent_of_their_mean_size": null}}}]}